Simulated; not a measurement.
{"material": "P4/mmm BaNb₇O₉(001) on I4₁/amd NbBO₄(110)", "family": "metals on semiconductors and insulators", "design": {"substrate": "NbBO4", "film": "BaNb7O9", "fit": 1}, "method": "One abrupt interface between two stoichiometric slabs in vacuum, at 0 K, with the film strained to the substrate. Indices are on the axes of each space group's standard setting. Each crystal was relaxed beforehand in r²SCAN+rVV10 in VASP. The learned potential PET-MAD ranked its faces and endings, and with D3 chose the arrangement, and but for magnetic metals and some other magnets set the film's thinning and inner displacements and each slab's far face, which DFT holds as they are. r²SCAN+rVV10 in our DFT code (PAW, 480 eV, dipole correction) relaxed up to 6 Å on each side of the interface, and the same atoms of each slab alone, for up to three pairs of endings. The values are those of the pair with the highest work of separation less the cost of its two cuts, which is the potential's less what the bare slabs gain in DFT. Band edges are those of the unstrained bulk crystals in HSE06, plus any spin–orbit shift from r²SCAN in VASP, lined up by the atoms' potentials in each slab's middle, and followed to the interface along any field there.", "check_against_measurements": {"summary": "The barriers were compared with published measurements on 249 pairs, whatever face was measured and with a pair's two barriers related by its measured gap, and were 0.45 eV off for electrons and 0.53 for holes (root mean square), with the largest misses on wide gaps. Their differences between two substrates under one metal beat predicting none, though for electrons only narrowly without the gaps of over 5 eV, but those between two metals on one substrate didn't: they were 0.44 eV off against 0.38, though 70% of those measured at 0.2 eV or more had the right sign. The works were compared with those of 62 pairs, mostly from liquid drops on ceramics or glass and then raised by 28% (the median by which the solid metals' calculated surface energies exceed their liquids' measured surface tensions), and were 0.76 J/m² too high on average, most of all on nitrides, SiC and diamond, and their differences were worse than predicting none (1.04 against 0.54 J/m²). The dipole is unchecked. Where two metals' barriers were calculated to differ by 0.65 eV or more, the measured difference was typically a third of that, so a ranking of metals is the calculation's, and may not hold in real contacts. The 25 electron barriers that were calculated at 0.6 eV or less, with 1.5 eV or more for holes, were 0.5 eV too low on average. About a fifth of the library was added after this comparison: most of its magnets, ordered alloys and semimetals, every crystal of over 24 atoms, and those with Pr, Nd or a noble gas. Eleven electron barriers with those metals, seven of them Cr's, were then 0.77 eV off, or 0.43 without Cr on BN, which was 2.2 eV too low. Three more were stopped unfinished.", "properties": {"electron barrier": {"bar": "missed, with an error in a change of substrate of 0.63 eV, against a bar of 0.40 and 1.31 for predicting no change", "least_change_taken_as_resolved": "0.65 eV"}, "hole barrier": {"bar": "missed, with an error in a change of substrate of 0.80 eV, against a bar of 0.40 and 1.71 for predicting no change", "least_change_taken_as_resolved": "0.8 eV"}}, "failed": {"a barrier's change between two metals on one substrate": "an error of 0.44 eV, against a bar of 0.40 and 0.38 for predicting no change", "work of separation": "an error in a change of 1.04 J/m², against a bar of 0.45 and 0.54 for predicting no change"}}, "known_limit": "Against measurements of liquid metals on crystals with a gap, this method's works of separation did worse than predicting no change. They are those of ideal, clean faces, and can be many times the measured ones, above all on diamond, SiC and nitrides.", "warnings": ["Nothing tests how far the two crystals would react in time, or whether this interface could be grown. Other faces, endings or oxygen contents can give very different values."], "caution": "Some of these results are doubtful; see the notes after them.", "substrate": {"formula": "NbBO4", "space_group": "I4_1/amd", "lattice_lengths_A": [6.216, 6.216, 5.482], "face": "(110)", "cells_in_the_ending": 1, "outer_planes_before_relaxing": "O₂, NbB at 0.8 Å, O₂ at 1.6 Å, O₂ at 2.2 Å", "on_the_relaxed_bare_face": "each element's outermost atom lies at a depth of 0.0 Å for O, 1.3 Å for B and 1.4 Å for Nb", "hse06_gap_eV": 4.3, "r2scan_rvv10_gap_without_spin_orbit_coupling_eV": 3.18, "spin_orbit_coupling_included": true, "bare_ionisation_energy_eV": 9.6, "bare_electron_affinity_eV": 5.3}, "film": {"formula": "BaNb7O9", "space_group": "P4/mmm", "lattice_lengths_A": [4.191, 4.191, 12.408], "face": "(001)", "cells_in_the_ending": 1, "outer_planes_before_relaxing": "NbO₂, Nb₂O at 2.1 Å", "on_the_relaxed_bare_face": "each element's outermost atom lies at a depth of 0.0 Å for O, 0.1 Å for Nb and 10.2 Å for Ba", "note": "The lattice lengths are the unstrained crystal's, and the bare levels the strained film's.", "bare_work_function_eV": 3.13}, "fit": "4 cells of BaNb₇O₉(001) on 3 of NbBO₄(110), with [010] along [1-10], in 72.3 Å² and 212 atoms; the film is strained by +4.9% and −1.9% in the plane and −0.7% along its normal", "values": {"electron_barrier_eV": 0.37, "hole_barrier_eV": 3.93, "work_of_separation_J_per_m2": 0.99, "shortest_distance_across_A": 2.03, "interface_dipole_eV": -2.55}, "standard_errors": {}, "definitions": {"electron_barrier_eV": "The substrate's conduction edge less the Fermi level.", "hole_barrier_eV": "The Fermi level less the substrate's valence edge.", "work_of_separation_J_per_m2": "The energy to part the interface into two relaxed slabs, with the film still strained.", "shortest_distance_across_A": "The shortest distance between an atom of the substrate and one of the film.", "interface_dipole_eV": "How far joining raises the film's levels against the substrate's, from where a common vacuum level puts them."}, "search": ["the learned potential PET-MAD, with D3's dispersion, relaxed 32 placings of 2 pairs of endings, and has a work of separation of 1.20 J/m² for this one", "NbBO₄ ends, before relaxing and in one cell of its face, in O₂, NbB at 0.8 Å, O₂ at 1.6 Å, O₂ at 2.2 Å", "BaNb₇O₉ ends, before relaxing and in one cell of its face, in NbO₂, Nb₂O at 2.1 Å"], "other_endings": ["in the same DFT with BaNb₇O₉ ending in BaO, NbO₂ at 2.0 Å, which ranks 0.15 J/m² behind: electron barrier 0.37 eV, hole barrier 3.93 eV, dipole −4.35 eV and work of separation 0.84 J/m², with a bare work function of 1.32 eV for BaNb₇O₉ and Ba–O nearest across (its joined cell's furthest atom, of O, moved 0.43 Å; less sure, for a rearranged bare slab)"], "bonding": "shortest distance across 2.03 Å (Nb–O, the film's atom first); contacts within 1.17 times their covalent radii and 0.7 Å of both atoms' shortest: Nb–O 5.5 per nm² at 2.03–2.47 Å", "structure": {"cell_A": [[-7.459, 4.652, 0.0], [-0.622, -9.304, 0.0], [0.0, 0.0, 43.2]], "symbols": "O O Nb B O O O O Nb B O O O O Nb B O O O O Nb B O O O O Nb B O O O O Nb B O O O O Nb B O O O O Nb B O O O O Nb B O O O O Nb B O O O O Nb B O O O O Nb B O O O O Nb B O O O O Nb B O O O O Nb B O O O O Nb B O O O O Nb B O O O O Nb B O O O O Nb B O O O O Nb B O O O O Nb B O O O O Nb B O O O O Nb B O O O O Nb B O O Ba O O O Nb Nb Nb O Nb O O O Nb Nb Nb O O Ba O O O Nb Nb Nb O Nb O O O Nb Nb Nb O O Ba O O O Nb Nb Nb O Nb O O O Nb Nb Nb O O Ba O O O Nb Nb Nb O Nb O O O Nb Nb Nb O O", "substrate_atoms": 144, "positions_from_the_learned_potential_A": [[-6.46, 1.04, 6.65], [-3.88, -1.05, 6.64], [-2.59, 0.0, 7.62], [-6.32, 2.32, 7.4], [-7.56, 2.06, 8.26], [-2.82, -2.05, 8.28], [-1.71, -4.28, 8.98], [-1.19, -0.37, 8.98], [-1.45, -2.32, 9.74], [-0.62, -9.3, 9.77], [-3.05, -3.43, 10.54], [-7.3, 3.43, 10.54], [-2.43, -1.23, 11.16], [-0.47, -3.43, 11.15], [-6.32, 2.33, 11.94], [-2.59, -0.0, 11.94], [-3.76, -0.4, 12.73], [-6.6, 0.4, 12.73], [-0.28, -1.93, 13.35], [-2.62, -2.72, 13.35], [-0.0, -0.0, 14.14], [-1.45, -2.33, 14.14], [-1.61, -1.1, 14.92], [-1.29, -3.55, 14.92], [-6.16, 1.1, 15.55], [-4.2, -1.1, 15.55], [-2.59, -0.0, 16.34], [-6.32, 2.33, 16.34], [-7.49, 1.93, 17.12], [-2.87, -1.93, 17.12], [-1.73, -4.25, 17.75], [-1.17, -0.4, 17.75], [-1.45, -2.33, 18.53], [-0.0, -0.0, 18.53], [-3.07, -3.44, 19.34], [-7.3, 3.42, 19.33], [-2.42, -1.22, 19.95], [-0.53, -3.38, 20.07], [-6.31, 2.31, 20.71], [-2.54, 0.01, 20.71], [-3.75, -0.38, 21.48], [-6.68, 0.44, 21.63], [-0.46, -1.89, 22.78], [-2.68, -2.71, 22.17], [-3.09, -4.77, 22.87], [-1.59, -2.61, 23.02], [-0.91, 0.31, 24.39], [-1.88, -3.56, 24.04], [-1.9, -8.26, 6.65], [-6.16, 3.6, 6.64], [-5.49, -4.65, 7.62], [-1.76, -6.98, 7.4], [-3.0, -7.24, 8.26], [-5.09, 2.6, 8.28], [-3.99, 0.37, 8.98], [-4.1, -5.02, 8.98], [-4.35, -6.98, 9.74], [-2.9, -4.65, 9.77], [-5.33, 1.22, 10.54], [-2.75, -5.87, 10.54], [-5.33, -5.88, 11.16], [-2.75, 1.23, 11.15], [-1.76, -6.98, 11.94], [-5.49, -4.65, 11.94], [-6.66, -5.05, 12.73], [-1.42, 0.4, 12.73], [-3.18, -6.58, 13.35], [-4.9, 1.93, 13.35], [-2.9, -4.65, 14.14], [-3.73, 2.33, 14.14], [-4.51, -5.75, 14.92], [-3.57, 1.1, 14.92], [-1.6, -8.21, 15.55], [-6.48, 3.55, 15.55], [-5.49, -4.65, 16.34], [-1.76, -6.98, 16.34], [-2.94, -7.38, 17.12], [-5.15, 2.72, 17.12], [-4.01, 0.4, 17.75], [-4.07, -5.05, 17.75], [-3.73, 2.33, 18.53], [-2.9, -4.65, 18.53], [-5.35, 1.21, 19.36], [-2.74, -5.87, 19.35], [-5.33, -5.9, 19.93], [-2.72, 1.23, 19.95], [-1.75, -6.97, 20.74], [-5.54, -4.69, 20.69], [-6.71, -5.1, 21.45], [-1.36, 0.39, 21.52], [-3.17, -6.72, 22.25], [-4.98, 2.0, 22.24], [-5.13, 0.01, 22.83], [-3.74, 2.22, 23.08], [-4.35, -5.91, 23.95], [-3.79, 0.94, 23.8], [-4.18, -3.61, 6.65], [-1.6, -5.7, 6.64], [-0.31, -4.65, 7.62], [-4.04, -2.33, 7.4], [-5.28, -2.59, 8.26], [-0.54, -6.7, 8.28], [-6.89, -4.28, 8.98], [-6.37, -0.37, 8.98], [-6.63, -2.32, 9.74], [-5.18, 0.0, 9.77], [-0.77, -8.08, 10.54], [-5.02, -1.22, 10.54], [-7.61, -1.23, 11.16], [-5.65, -3.43, 11.15], [-4.04, -2.33, 11.94], [-0.31, -4.65, 11.94], [-1.48, -5.05, 12.73], [-4.32, -4.25, 12.73], [-5.46, -1.93, 13.35], [-7.8, -2.72, 13.35], [-5.18, -0.0, 14.14], [-6.63, -2.33, 14.14], [-6.79, -1.1, 14.92], [-6.47, -3.55, 14.92], [-3.88, -3.55, 15.55], [-1.92, -5.75, 15.55], [-0.31, -4.65, 16.34], [-4.04, -2.33, 16.34], [-5.21, -2.72, 17.12], [-0.59, -6.58, 17.12], [-6.91, -4.25, 17.75], [-6.35, -0.4, 17.75], [-6.63, -2.33, 18.53], [-5.18, -0.0, 18.53], [-0.77, -8.07, 19.34], [-5.02, -1.22, 19.33], [-7.63, -1.18, 20.0], [-5.65, -3.44, 19.95], [-4.04, -2.32, 20.69], [-0.37, -4.63, 20.8], [-1.56, -5.03, 21.6], [-4.39, -4.31, 21.55], [-5.39, -1.96, 22.15], [-7.82, -2.53, 22.29], [-8.0, -4.46, 22.92], [-6.49, -2.34, 23.07], [-6.34, -1.08, 23.98], [-6.42, -3.61, 23.69], [-1.76, -6.05, 36.42], [-4.71, -6.64, 36.56], [-3.63, -4.89, 34.64], [-2.84, -7.8, 34.64], [-4.71, -6.63, 34.53], [-3.62, -4.89, 32.54], [-2.84, -7.8, 32.55], [-1.76, -6.06, 32.49], [-4.73, -6.64, 30.43], [-3.63, -4.88, 30.43], [-2.85, -7.8, 30.46], [-1.77, -6.05, 28.42], [-3.64, -4.9, 28.26], [-2.92, -7.76, 28.29], [-4.71, -6.58, 26.26], [-3.59, -4.88, 26.23], [-2.88, -7.75, 26.32], [-5.49, -3.72, 36.42], [-0.98, -8.97, 36.56], [-7.36, -2.56, 34.64], [-6.57, -5.47, 34.64], [-0.98, -8.96, 34.53], [-7.35, -2.57, 32.54], [-6.57, -5.48, 32.55], [-5.48, -3.73, 32.49], [-0.98, -8.97, 30.48], [-7.35, -2.58, 30.43], [-6.58, -5.47, 30.44], [-5.48, -3.73, 28.38], [-7.32, -2.51, 28.29], [-6.49, -5.53, 28.24], [-1.07, -8.94, 26.36], [-7.4, -2.58, 26.25], [-6.6, -5.46, 26.26], [-3.31, -0.24, 36.42], [-6.26, -0.83, 36.56], [-5.18, 0.92, 34.64], [-4.4, -1.98, 34.64], [-6.26, -0.82, 34.53], [-5.18, 0.92, 32.54], [-4.4, -1.99, 32.55], [-3.31, -0.24, 32.49], [-6.25, -0.83, 30.45], [-5.18, 0.92, 30.42], [-4.4, -1.99, 30.43], [-3.33, -0.24, 28.39], [-5.18, 0.93, 28.23], [-4.41, -1.98, 28.19], [-6.29, -0.87, 26.26], [-5.22, 0.93, 26.21], [-4.38, -1.99, 26.23], [-7.04, 2.09, 36.42], [-2.53, -3.16, 36.56], [-1.45, -1.4, 34.64], [-0.67, -4.31, 34.64], [-2.54, -3.15, 34.53], [-1.45, -1.4, 32.54], [-0.67, -4.31, 32.55], [-7.04, 2.08, 32.49], [-2.55, -3.14, 30.47], [-1.45, -1.4, 30.44], [-0.67, -4.31, 30.45], [-7.03, 2.08, 28.4], [-1.48, -1.44, 28.3], [-0.66, -4.32, 28.29], [-2.41, -3.19, 26.3], [-1.43, -1.43, 26.27], [-0.64, -4.35, 26.29]], "relaxed_positions_A": [[-6.46, 1.04, 6.65], [-3.88, -1.05, 6.64], [-2.59, 0.0, 7.62], [-6.32, 2.32, 7.4], [-7.56, 2.06, 8.26], [-2.82, -2.05, 8.28], [-1.71, -4.28, 8.98], [-1.19, -0.37, 8.98], [-1.45, -2.32, 9.74], [-0.62, -9.3, 9.77], [-3.05, -3.43, 10.54], [-7.3, 3.43, 10.54], [-2.43, -1.23, 11.16], [-0.47, -3.43, 11.15], [-6.32, 2.33, 11.94], [-2.59, 0.0, 11.94], [-3.76, -0.4, 12.73], [-6.6, 0.4, 12.73], [-0.28, -1.93, 13.35], [-2.62, -2.72, 13.35], [0.0, 0.0, 14.14], [-1.45, -2.33, 14.14], [-1.61, -1.1, 14.92], [-1.29, -3.55, 14.92], [-6.16, 1.1, 15.55], [-4.2, -1.1, 15.55], [-2.59, 0.0, 16.34], [-6.32, 2.33, 16.34], [-7.49, 1.93, 17.12], [-2.87, -1.93, 17.12], [-1.73, -4.25, 17.75], [-1.17, -0.4, 17.75], [-1.45, -2.33, 18.53], [0.0, 0.0, 18.53], [-3.06, -3.43, 19.33], [-7.31, 3.42, 19.32], [-2.42, -1.23, 19.96], [-0.5, -3.4, 20.03], [-6.33, 2.31, 20.74], [-2.54, 0.01, 20.72], [-3.74, -0.39, 21.51], [-6.65, 0.43, 21.61], [-0.39, -1.93, 22.6], [-2.68, -2.71, 22.2], [-3.08, -4.76, 22.91], [-1.51, -2.64, 22.95], [-0.89, 0.15, 24.35], [-1.72, -3.59, 23.98], [-1.9, -8.26, 6.65], [-6.16, 3.6, 6.64], [-5.49, -4.65, 7.62], [-1.76, -6.98, 7.4], [-3.0, -7.24, 8.26], [-5.09, 2.6, 8.28], [-3.99, 0.37, 8.98], [-4.1, -5.02, 8.98], [-4.35, -6.98, 9.74], [-2.9, -4.65, 9.77], [-5.33, 1.22, 10.54], [-2.75, -5.87, 10.54], [-5.33, -5.88, 11.16], [-2.75, 1.23, 11.15], [-1.76, -6.98, 11.94], [-5.49, -4.65, 11.94], [-6.66, -5.05, 12.73], [-1.42, 0.4, 12.73], [-3.18, -6.58, 13.35], [-4.9, 1.93, 13.35], [-2.9, -4.65, 14.14], [-3.73, 2.33, 14.14], [-4.51, -5.75, 14.92], [-3.57, 1.1, 14.92], [-1.6, -8.21, 15.55], [-6.48, 3.55, 15.55], [-5.49, -4.65, 16.34], [-1.76, -6.98, 16.34], [-2.94, -7.38, 17.12], [-5.15, 2.72, 17.12], [-4.01, 0.4, 17.75], [-4.07, -5.05, 17.75], [-3.73, 2.33, 18.53], [-2.9, -4.65, 18.53], [-5.34, 1.22, 19.34], [-2.75, -5.87, 19.33], [-5.32, -5.9, 19.93], [-2.73, 1.23, 19.95], [-1.75, -6.96, 20.75], [-5.51, -4.69, 20.69], [-6.68, -5.1, 21.45], [-1.37, 0.41, 21.52], [-3.18, -6.68, 22.24], [-4.98, 1.99, 22.25], [-5.13, 0.01, 22.85], [-3.75, 2.23, 23.07], [-4.36, -5.89, 23.94], [-3.78, 0.96, 23.81], [-4.18, -3.61, 6.65], [-1.6, -5.7, 6.64], [-0.31, -4.65, 7.62], [-4.04, -2.33, 7.4], [-5.28, -2.59, 8.26], [-0.54, -6.7, 8.28], [-6.89, -4.28, 8.98], [-6.37, -0.37, 8.98], [-6.63, -2.32, 9.74], [-5.18, 0.0, 9.77], [-0.77, -8.08, 10.54], [-5.02, -1.22, 10.54], [-7.61, -1.23, 11.16], [-5.65, -3.43, 11.15], [-4.04, -2.33, 11.94], [-0.31, -4.65, 11.94], [-1.48, -5.05, 12.73], [-4.32, -4.25, 12.73], [-5.46, -1.93, 13.35], [-7.8, -2.72, 13.35], [-5.18, 0.0, 14.14], [-6.63, -2.33, 14.14], [-6.79, -1.1, 14.92], [-6.47, -3.55, 14.92], [-3.88, -3.55, 15.55], [-1.92, -5.75, 15.55], [-0.31, -4.65, 16.34], [-4.04, -2.33, 16.34], [-5.21, -2.72, 17.12], [-0.59, -6.58, 17.12], [-6.91, -4.25, 17.75], [-6.35, -0.4, 17.75], [-6.63, -2.33, 18.53], [-5.18, 0.0, 18.53], [-0.76, -8.07, 19.33], [-5.02, -1.23, 19.32], [-7.62, -1.2, 19.99], [-5.65, -3.44, 19.94], [-4.04, -2.33, 20.7], [-0.36, -4.64, 20.79], [-1.55, -5.04, 21.58], [-4.37, -4.28, 21.54], [-5.4, -1.93, 22.15], [-7.83, -2.52, 22.3], [-7.97, -4.47, 22.9], [-6.51, -2.32, 23.06], [-6.36, -1.09, 23.98], [-6.43, -3.6, 23.68], [-1.76, -6.19, 36.38], [-4.71, -6.78, 36.52], [-3.63, -5.03, 34.6], [-2.85, -7.93, 34.6], [-4.71, -6.77, 34.49], [-3.62, -5.03, 32.5], [-2.85, -7.94, 32.51], [-1.76, -6.19, 32.45], [-4.73, -6.76, 30.39], [-3.63, -5.03, 30.4], [-2.86, -7.94, 30.42], [-1.76, -6.19, 28.4], [-3.62, -5.03, 28.26], [-2.87, -7.92, 28.27], [-4.74, -6.72, 26.23], [-3.57, -5.03, 26.24], [-2.86, -7.9, 26.3], [-5.49, -3.86, 36.38], [-0.98, -9.11, 36.52], [-7.36, -2.7, 34.6], [-6.58, -5.61, 34.6], [-0.98, -9.1, 34.49], [-7.35, -2.7, 32.5], [-6.58, -5.61, 32.51], [-5.49, -3.87, 32.45], [-0.98, -9.1, 30.4], [-7.35, -2.71, 30.41], [-6.58, -5.61, 30.4], [-5.48, -3.87, 28.36], [-7.33, -2.69, 28.29], [-6.55, -5.63, 28.21], [-1.09, -9.06, 26.34], [-7.41, -2.7, 26.26], [-6.58, -5.62, 26.24], [-3.31, -0.37, 36.38], [-6.27, -0.97, 36.52], [-5.18, 0.79, 34.6], [-4.4, -2.12, 34.6], [-6.27, -0.96, 34.49], [-5.18, 0.79, 32.5], [-4.4, -2.12, 32.51], [-3.31, -0.38, 32.45], [-6.24, -0.97, 30.4], [-5.18, 0.78, 30.39], [-4.39, -2.13, 30.4], [-3.32, -0.38, 28.37], [-5.18, 0.78, 28.24], [-4.41, -2.11, 28.18], [-6.25, -1.02, 26.25], [-5.21, 0.8, 26.21], [-4.42, -2.11, 26.21], [-7.04, 1.96, 36.38], [-2.54, -3.29, 36.52], [-1.45, -1.54, 34.6], [-0.67, -4.44, 34.6], [-2.54, -3.28, 34.49], [-1.45, -1.54, 32.5], [-0.67, -4.45, 32.51], [-7.04, 1.95, 32.45], [-2.54, -3.28, 30.41], [-1.45, -1.54, 30.41], [-0.66, -4.45, 30.42], [-7.04, 1.94, 28.38], [-1.46, -1.57, 28.28], [-0.67, -4.45, 28.27], [-2.37, -3.36, 26.25], [-1.43, -1.56, 26.27], [-0.64, -4.48, 26.28]], "largest_force_eV_per_A": 0.172}, "notes_on_the_results": {"warnings": ["The joined cell has rearranged, moving an atom of O in NbBO₄ by 1.6 Å, and another search could end elsewhere.", "The crystals have begun to react or mix, and the values include that. These atoms have lost at least half of their shortest bonds to their own crystal, and are bonded to the other: 1 O of NbBO₄ (from B to Nb).", "Alone, the slab of NbBO₄ has rearranged, moving an atom of O by 1.4 Å, much as in the joined cell. Its bare levels are that slab's, and the work is measured against it."]}, "run_times": ["structure search with the learned potential PET-MAD and D3 (212 atoms): 618 s on 16 vCPUs (AMD EPYC).", "r²SCAN+rVV10 potentials and edges of a bulk crystal in our DFT code (12 atoms): 6 s on 16 vCPUs (AMD EPYC).", "HSE06 band edges of a bulk crystal in our DFT code (12 atoms): 11 s on 16 vCPUs (AMD EPYC).", "r²SCAN+rVV10 relaxation of a slab in our DFT code, 5 runs (68 to 212 atoms): 79 to 1,227 s each on 16 vCPUs (AMD EPYC).", "r²SCAN+rVV10 single point of a slab in our DFT code, 5 runs (68 to 212 atoms): 51 to 359 s each on 16 vCPUs (AMD EPYC, Intel Xeon)."]}